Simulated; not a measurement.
{"reaction": "Ir(Me-amd)(CO)2 + HI → IrH(Me-amd)I(CO)2", "what": "Oxidative addition in the gas: the metal inserts into the I–H bond of HI.", "abbreviations": {"Me-amd": "N,N'-dimethylacetamidinate, C4H9N2"}, "about": "One reaction of two uncharged molecules in the gas. The first is a precursor for atomic layer or chemical vapour deposition, a fragment of one or the product of its earlier exchanges, and the other a co-reactant, etchant, by-product or radical that it may meet. Such reactions run where doses overlap, and are only analogues of those on a surface. The reaction was listed by rule, so the same pair may react faster in another way, and its molecules may never have been made. Each is taken as a monomer, though some, such as BH3 and many of Al's, dimerise. Formulas show which atoms are joined, and no multiple bonds.", "method": {"program": "PySCF 2.15.1, in Gaussian basis sets with density fitting. Elements beyond Kr have scalar-relativistic core potentials, and lighter ones no relativity.", "search": "The learned potential OrbMol-v2 searched each molecule's shapes, conformers and spins. It sought the path from random guesses with the bonds half made, and by drawing the free molecules together, and followed each saddle down on both sides. Isomers of one complex are taken to interconvert freely.", "structures": "The lowest few forms of each molecule and the lowest path's saddles were relaxed in ωB97X-D3(BJ), in def2-TZVP with def2-SVP on C and H. So were that path's intermediates, and the reactants' complex and the deepest one where the potential binds them by over 34 kJ/mol, in one whole spin. That functional also gave the harmonic vibrations (by finite differences), the dipoles, the Mayer bond orders and the Hirshfeld charges, whose free atoms are spherical, spin-restricted Hartree–Fock ones.", "energies": "Single points on those structures in def2-TZVPD, with no counterpoise correction. ωB97M-V is the main method, and each molecule has the spin that is lowest in it. Open shells are unrestricted, and so is a singlet saddle, pair's complex or molecule with a partly filled d shell, where ωB97X-D3(BJ) finds that lower. Those states were tested for stability only in that functional, from which the others start. The d⁰ molecules of Cr, Ru and Os were tested too, unless a doubt says otherwise, but are taken as open shells only where all four functionals prefer that by 8 kJ/mol or more, since exact exchange favours it. Other singlet molecules are restricted and untested. r²SCAN has no exact exchange, and usually puts barriers too low. Spin–orbit coupling is left out, but for the levels of free O, OH and halogen atoms, which are from separate first-order PBE0 runs in our DFT code.", "thermal_terms": "Ideal gases at 1 bar, of rigid rotors with unscaled harmonic vibrations, each in one conformer. The entropy of modes under about 100 cm⁻¹ is damped by Grimme's formula. All the methods share these terms.", "rates": "Transition-state theory from the free reactants over each saddle, with Eckart's tunnelling. That is in series with their meeting, as hard spheres 5 Å across, and with the products' parting, by detailed balance with such a meeting (or for a single product, with its falling apart at kT/h). They're forward rates, in the limit of high pressure, with any complex in a steady state. An error of 10 kJ/mol changes one eightfold at 300 °C. The shared entropies' error can be tenfold too, and isn't in the spread."}, "known_errors": ["Against measurements on small molecules, ωB97M-V missed three of our five marks. Its reaction enthalpies are off by 7 kJ/mol on average (8%) in 27 cases with no transition metal, which passed, and by 20 (24%) in 14 with one, which missed. Its 16 rates of abstraction are off threefold on average, which passed. Its 12 other rates are off twentyfold, and their changes between like cases by 106%, which missed. The worst are its only two of transition metals: Ti(NMe2)4 with NH3 is ten million times too slow, for no known reason, and Fe(CO)4 with H2, which changes spin, 20,000 times too fast. Its 20 activation energies are off by 7 kJ/mol (42%), which missed. In that order CCSD(T), which lacks that Ti case, is off by 6%, 16%, elevenfold, eightfold and 21%. Four more cases have no calculated rate. Nearly all the rates are of silanes and germanes, and none is of Mo, W, Ru, Rh or Ir, nor of an exchange between centres, a silylation, an addition to an oxo or a transfer of O.", "In 47 random cases with a rate, most of them small, a separate search from other random starts gave one over ten times higher in 1 (2%), by 300,000 times, and over ten times lower in 2.", "DFT refines only the potential's lowest saddle for a stage, unless that fails. "], "molecules": {"Ir(Me-amd)(CO)2": {"spin": "singlet", "charges_e": ["Ir +0.06"], "dipole_D": 4.9, "symmetry_number": 1}, "HI": {"spin": "singlet", "reacting_bonds": ["I–H 1.61 Å, order 0.99"], "charges_e": ["I -0.06"], "dipole_D": 0.51, "symmetry_number": 1}, "IrH(Me-amd)I(CO)2": {"spin": "singlet", "reacting_bonds": ["Ir–I 2.73 Å, order 0.61", "Ir–H 1.59 Å, order 0.78"], "charges_e": ["Ir +0.18"], "dipole_D": 4.57, "symmetry_number": 1}}, "the_parted_bond_in_the_product": "I–H 4.31 Å, order 0.12", "reaction_enthalpy_at_298_K_kJ_mol": {"ωB97M-V": -116.9, "PW6B95-D3(BJ)": -103.8, "PBE0-D3(BJ)": -113.8, "r²SCAN-D4": -112.3, "range": "13.1 kJ/mol, 12% of their mean size", "signs": "agree"}, "of_which_zero_point_kJ_mol": 13.9, "reaction_entropy_at_298_K_J_mol_K": -166.8, "ωB97M-V_reaction_free_energy_at_1_bar_kJ_mol": {"100 °C": -54.6, "200 °C": -37.8, "300 °C": -21.2, "400 °C": -4.6}, "paths": [{"whole_spin": "singlet", "tries": 176, "path": "The lowest found. A lower one may exist.", "stages": [{"saddle_between": "the reactants' complex and the product, by descents in DFT", "imaginary_mode_cm-1": "171i", "enthalpy_over_the_free_reactants_at_298_K_kJ_mol": {"ωB97M-V": -2.5, "PW6B95-D3(BJ)": -6.9, "PBE0-D3(BJ)": -19.6, "r²SCAN-D4": -27.5, "range": "25.0 kJ/mol, 177% of their mean size", "signs": "agree"}, "of_which_zero_point_kJ_mol": 5.6, "entropy_at_298_K_J_mol_K": -162.1, "parting": ["I–H 1.97 Å, order 0.45"], "forming": ["Ir–I 3.06 Å, order 0.39", "Ir–H 1.63 Å, order 0.55"], "charge_on_the_first_reactants_atoms_e": 0.23, "structure_Å": "Ir 0.00 0.00 0.00; C -1.60 -1.57 2.42; H -1.69 -1.52 3.52; H -1.31 -2.60 2.14; H -2.59 -1.36 1.99; N -0.65 -0.60 1.92; C 0.54 -0.36 2.45; C 1.04 -0.92 3.74; H 1.79 -0.26 4.20; H 1.52 -1.89 3.53; H 0.22 -1.09 4.45; N 1.26 0.38 1.60; C 2.69 0.55 1.68; H 2.99 1.40 1.05; H 3.01 0.77 2.71; H 3.23 -0.35 1.33; C -1.45 -0.46 -1.14; O -2.32 -0.77 -1.80; C 0.54 1.40 -1.11; O 0.86 2.30 -1.74; I 1.25 -2.78 -0.10; H 0.98 -0.99 -0.85"}], "lowest_complexes_found": [{"what": "the reactants' complex", "enthalpy_over_the_free_reactants_at_298_K_kJ_mol": {"ωB97M-V": -34.7, "PW6B95-D3(BJ)": -42.9, "PBE0-D3(BJ)": -54.4, "r²SCAN-D4": -61.3, "range": "26.6 kJ/mol, 55% of their mean size", "signs": "agree"}, "entropy_at_298_K_J_mol_K": -152.0, "parting": ["I–H 1.75 Å, order 0.68"], "forming": ["Ir–I 3.56 Å, order 0.18", "Ir–H 1.86 Å, order 0.33"], "charge_on_the_first_reactants_atoms_e": 0.19}]}], "rates": {"°C": [100, 200, 300, 400], "log10_rate_constant_cm3_per_molecule_and_s": {"ωB97M-V": [-14.5, -14.5, -14.4, -14.3], "PW6B95-D3(BJ)": [-13.9, -14.0, -14.0, -13.9], "PBE0-D3(BJ)": [-12.2, -12.6, -12.8, -12.9], "r²SCAN-D4": [-11.1, -11.7, -12.1, -12.3], "range": [3.4, 2.8, 2.3, 2.0]}, "ωB97M-V_log10_chance_per_collision": [-4.9, -4.9, -4.8, -4.8], "ωB97M-V_limited_at_300_°C_by": "a saddle", "ωB97M-V_tunnelling_factor_at_the_highest_saddle": [1.0, 1.0, 1.0, 1.0]}, "doubts": ["A single product has to lose its energy in collisions, so at a reactor's low pressure the rate can be far lower, or the product may fall apart in another way.", "Some of these results are doubtful; see the notes after them."], "notes_on_the_results": {"doubts": ["Its highest saddle lies below the free reactants in electronic energy, where transition-state theory overstates the rate. No barrier was sought on the way into the complex before it.", "The product's values are for its lowest isomer, whose new ligands are 174° apart. The path may end in a higher isomer that has them side by side, and no way between the two was sought."]}, "run_times": ["search over shapes, conformers and spins, with the learned potential OrbMol-v2, 3 runs (2 to 22 atoms): 7 to 159 s each on 4 vCPUs (AMD EPYC, Intel Xeon).", "ωB97X-D3(BJ) relaxations and vibrations, and single points in four functionals, in PySCF, 2 runs (20 to 22 atoms): 1,633 to 4,016 s each on 16 vCPUs (AMD EPYC).", "ωB97X-D3(BJ) relaxations and vibrations, and single points in four functionals, in PySCF (2 atoms): 11 s on 4 vCPUs (AMD EPYC).", "search for a reaction's path, with the learned potential OrbMol-v2, 2 runs (22 atoms): 754 to 1,087 s each on 16 vCPUs (AMD EPYC).", "ωB97X-D3(BJ) saddle search and vibrations, and single points in four functionals, in PySCF (22 atoms): 4,454 s on 16 vCPUs (AMD EPYC).", "ωB97X-D3(BJ) relaxation of a complex, its vibrations, and single points in four functionals, in PySCF (22 atoms): 2,933 s on 16 vCPUs (Intel Xeon)."]}